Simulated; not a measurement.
{"reaction": "NbI5 + Al(C2H5)3 → Nb(C2H5)I4 + Al(C2H5)2I", "what": "Exchange of ligands in the gas: I on Nb changes places with C2H5 on the Al of Al(C2H5)3.", "about": "One reaction of two uncharged molecules in the gas. The first is a precursor for atomic layer or chemical vapour deposition, a fragment of one or the product of its earlier exchanges, and the other a co-reactant, etchant, by-product or radical that it may meet. Such reactions run where doses overlap, and are only analogues of those on a surface. The reaction was listed by rule, so the same pair may react faster in another way, and its molecules may never have been made. Each is taken as a monomer, though some, such as BH3 and many of Al's, dimerise. Formulas show which atoms are joined, and no multiple bonds.", "method": {"program": "PySCF 2.15.1, in Gaussian basis sets with density fitting. Elements beyond Kr have scalar-relativistic core potentials, and lighter ones no relativity.", "search": "The learned potential OrbMol-v2 searched each molecule's shapes, conformers and spins. It sought the path from random guesses with the bonds half made, and by drawing the free molecules together, and followed each saddle down on both sides. Isomers of one complex are taken to interconvert freely.", "structures": "The lowest few forms of each molecule and the lowest path's saddles were relaxed in ωB97X-D3(BJ), in def2-TZVP with def2-SVP on C and H. So were that path's intermediates, and the reactants' complex and the deepest one where the potential binds them by over 34 kJ/mol, in one whole spin. That functional also gave the harmonic vibrations (by finite differences), the dipoles, the Mayer bond orders and the Hirshfeld charges, whose free atoms are spherical, spin-restricted Hartree–Fock ones.", "energies": "Single points on those structures in def2-TZVPD, with no counterpoise correction. ωB97M-V is the main method, and each molecule has the spin that is lowest in it. Open shells are unrestricted, and so is a singlet saddle, pair's complex or molecule with a partly filled d shell, where ωB97X-D3(BJ) finds that lower. Those states were tested for stability only in that functional, from which the others start. The d⁰ molecules of Cr, Ru and Os were tested too, unless a doubt says otherwise, but are taken as open shells only where all four functionals prefer that by 8 kJ/mol or more, since exact exchange favours it. Other singlet molecules are restricted and untested. r²SCAN has no exact exchange, and usually puts barriers too low. Spin–orbit coupling is left out, but for the levels of free O, OH and halogen atoms, which are from separate first-order PBE0 runs in our DFT code.", "CCSD(T)": "On restricted Hartree–Fock orbitals with a frozen core, in def2-TZVPP, plus MP2's change on going to def2-QZVPP. It isn't extrapolated to a complete basis. Transition metals' outer s and p shells, and the d shells of Ga to Br and In to I, are correlated in these valence bases with no counterpoise correction, which overbinds their saddles and complexes (by up to 26 kJ/mol, or 39%, in a few tests in MP2).", "thermal_terms": "Ideal gases at 1 bar, of rigid rotors with unscaled harmonic vibrations, each in one conformer. The entropy of modes under about 100 cm⁻¹ is damped by Grimme's formula. All the methods share these terms.", "rates": "Transition-state theory from the free reactants over each saddle, with Eckart's tunnelling. That is in series with their meeting, as hard spheres 5 Å across, and with the products' parting, by detailed balance with such a meeting (or for a single product, with its falling apart at kT/h). They're forward rates, in the limit of high pressure, with any complex in a steady state. An error of 10 kJ/mol changes one eightfold at 300 °C. The shared entropies' error can be tenfold too, and isn't in the spread."}, "known_errors": ["Against measurements on small molecules, ωB97M-V missed three of our five marks. Its reaction enthalpies are off by 7 kJ/mol on average (8%) in 27 cases with no transition metal, which passed, and by 20 (24%) in 14 with one, which missed. Its 16 rates of abstraction are off threefold on average, which passed. Its 12 other rates are off twentyfold, and their changes between like cases by 106%, which missed. The worst are its only two of transition metals: Ti(NMe2)4 with NH3 is ten million times too slow, for no known reason, and Fe(CO)4 with H2, which changes spin, 20,000 times too fast. Its 20 activation energies are off by 7 kJ/mol (42%), which missed. In that order CCSD(T), which lacks that Ti case, is off by 6%, 16%, elevenfold, eightfold and 21%. Four more cases have no calculated rate. Nearly all the rates are of silanes and germanes, and none is of Mo, W, Ru, Rh or Ir, nor of an exchange between centres, a silylation, an addition to an oxo or a transfer of O.", "In 47 random cases with a rate, most of them small, a separate search from other random starts gave one over ten times higher in 1 (2%), by 300,000 times, and over ten times lower in 2.", "DFT refines only the potential's lowest saddle for a stage, unless that fails. "], "molecules": {"NbI5": {"spin": "singlet", "reacting_bonds": ["Nb–I 2.60 Å, order 1.27"], "charges_e": ["Nb +0.46"], "dipole_D": 0.14, "symmetry_number": 6}, "Al(C2H5)3": {"spin": "singlet", "reacting_bonds": ["Al–C 1.96 Å, order 1.03"], "charges_e": ["Al +0.57"], "dipole_D": 0.0, "symmetry_number": 3}, "Nb(C2H5)I4": {"spin": "singlet", "reacting_bonds": ["Nb–C 2.15 Å, order 1.09"], "charges_e": ["Nb +0.54"], "dipole_D": 1.38, "symmetry_number": 1}, "Al(C2H5)2I": {"spin": "singlet", "reacting_bonds": ["Al–I 2.47 Å, order 1.15"], "charges_e": ["Al +0.51"], "dipole_D": 2.23, "symmetry_number": 2}}, "reaction_enthalpy_at_298_K_kJ_mol": {"ωB97M-V": -65.3, "PW6B95-D3(BJ)": -49.4, "PBE0-D3(BJ)": -53.4, "r²SCAN-D4": -51.5, "CCSD(T)": -56.2, "range": "15.9 kJ/mol, 29% of their mean size", "signs": "agree"}, "of_which_zero_point_kJ_mol": 4.2, "reaction_entropy_at_298_K_J_mol_K": 6.6, "ωB97M-V_reaction_free_energy_at_1_bar_kJ_mol": {"100 °C": -68.2, "200 °C": -69.5, "300 °C": -70.9, "400 °C": -72.4}, "paths": [{"whole_spin": "singlet", "tries": 140, "path": "The lowest found. A lower one may exist.", "stages": [{"saddle_between": "the reactants' complex and an intermediate with both the old and the new bonds, by descents in DFT", "imaginary_mode_cm-1": "39i", "enthalpy_over_the_free_reactants_at_298_K_kJ_mol": {"ωB97M-V": -29.7, "PW6B95-D3(BJ)": -40.8, "PBE0-D3(BJ)": -30.1, "r²SCAN-D4": -16.7, "range": "24.1 kJ/mol, 82% of their mean size", "signs": "agree"}, "of_which_zero_point_kJ_mol": 4.3, "entropy_at_298_K_J_mol_K": -205.7, "parting": ["Nb–I 2.66 Å, order 1.17", "Al–C 1.98 Å, order 1.00"], "forming": ["Nb–C 3.63 Å, order 0.05", "Al–I 3.47 Å, order 0.09"], "charge_on_the_first_reactants_atoms_e": 0.18, "structure_Å": "Nb 0.00 0.00 0.00; I 0.32 -1.26 -2.28; I -0.93 2.05 1.41; I 1.82 1.72 -0.84; I 1.30 -1.38 1.68; I -2.40 -1.03 0.18; Al -1.00 3.85 -1.56; C -1.95 2.21 -2.12; H -1.89 2.16 -3.23; H -1.36 1.32 -1.81; C -3.40 2.05 -1.67; H -3.86 1.12 -2.04; H -4.02 2.89 -2.02; H -3.48 2.04 -0.57; C 0.47 4.49 -2.70; H -0.05 5.05 -3.51; H 0.98 3.66 -3.22; C 1.49 5.42 -2.03; H 2.06 4.89 -1.25; H 2.22 5.84 -2.74; H 0.99 6.27 -1.53; C -1.70 5.20 -0.33; H -0.94 5.35 0.46; H -1.67 6.15 -0.91; C -3.09 5.04 0.30; H -3.36 5.88 0.96; H -3.88 4.96 -0.46; H -3.16 4.12 0.91"}, {"no_saddle_in_DFT": "The potential has one between an intermediate with both the old and the new bonds and the products' complex. DFT converged one from it, but its descents didn't reach those minima.", "electronic_energy_of_the_potentials_saddle_over_the_free_reactants_kJ_mol": {"ωB97M-V": -68.6, "PW6B95-D3(BJ)": -81.1, "PBE0-D3(BJ)": -69.1, "r²SCAN-D4": -53.8, "range": "27.3 kJ/mol, 40% of their mean size", "signs": "agree"}}], "lowest_complexes_found": [{"what": "the products' complex", "enthalpy_over_the_free_reactants_at_298_K_kJ_mol": {"ωB97M-V": -129.3, "PW6B95-D3(BJ)": -129.5, "PBE0-D3(BJ)": -121.0, "r²SCAN-D4": -94.5, "range": "35.0 kJ/mol, 30% of their mean size", "signs": "agree"}, "entropy_at_298_K_J_mol_K": -205.7, "parting": ["Nb–I 2.93 Å, order 0.71", "Al–C 3.93 Å, order 0.00"], "forming": ["Nb–C 2.18 Å, order 1.04", "Al–I 2.62 Å, order 0.64"], "other_bonds_between_the_two": ["I–Al 2.65 Å, order 0.59"], "charge_on_the_first_reactants_atoms_e": 0.15}, {"what": "an intermediate with both the old and the new bonds", "enthalpy_over_the_free_reactants_at_298_K_kJ_mol": {"ωB97M-V": -57.9, "PW6B95-D3(BJ)": -79.0, "PBE0-D3(BJ)": -64.3, "r²SCAN-D4": -43.1, "range": "35.9 kJ/mol, 59% of their mean size", "signs": "agree"}, "entropy_at_298_K_J_mol_K": -216.5, "parting": ["Nb–I 2.84 Å, order 0.79", "Al–C 2.13 Å, order 0.51"], "forming": ["Nb–C 2.43 Å, order 0.61", "Al–I 2.60 Å, order 0.54"], "other_bonds_between_the_two": ["Nb–H 2.15 Å, order 0.17"], "charge_on_the_first_reactants_atoms_e": 0.15}, {"what": "the reactants' complex", "enthalpy_over_the_free_reactants_at_298_K_kJ_mol": {"ωB97M-V": -39.5, "PW6B95-D3(BJ)": -55.0, "PBE0-D3(BJ)": -46.7, "r²SCAN-D4": -29.7, "range": "25.3 kJ/mol, 59% of their mean size", "signs": "agree"}, "entropy_at_298_K_J_mol_K": -194.9, "parting": ["Nb–I 2.76 Å, order 0.95", "Al–C 1.99 Å, order 0.90"], "forming": ["Nb–C 2.95 Å, order 0.25", "Al–I 2.83 Å, order 0.37"], "charge_on_the_first_reactants_atoms_e": 0.24}]}], "rates": {"°C": [100, 200, 300, 400], "log10_rate_constant_cm3_per_molecule_and_s": {"ωB97M-V": [-13.0, -13.8, -14.2, -14.5], "PW6B95-D3(BJ)": [-11.5, -12.6, -13.2, -13.7], "PBE0-D3(BJ)": [-13.0, -13.7, -14.2, -14.5], "r²SCAN-D4": [-14.9, -15.2, -15.4, -15.5], "range": [3.4, 2.6, 2.2, 1.8]}, "ωB97M-V_log10_chance_per_collision": [-3.4, -4.2, -4.7, -5.0], "ωB97M-V_limited_at_300_°C_by": "a saddle", "ωB97M-V_tunnelling_factor_at_the_highest_saddle": [1.0, 1.0, 1.0, 1.0]}, "doubts": ["Some of these results are doubtful; see the notes after them."], "notes_on_the_results": {"doubts": ["A stage of the singlet path has no saddle in DFT, and its rate takes that stage to be no bottleneck.", "Its highest saddle lies below the free reactants in electronic energy, where transition-state theory overstates the rate."]}, "run_times": ["search over shapes, conformers and spins, with the learned potential OrbMol-v2, 4 runs (6 to 22 atoms): 17 to 98 s each on 4 vCPUs (AMD EPYC).", "ωB97X-D3(BJ) relaxations and vibrations, and single points in four functionals, in PySCF, 4 runs (6 to 22 atoms): 534 to 2,190 s each on 8 vCPUs (AMD EPYC).", "search for a reaction's path, with the learned potential OrbMol-v2 (28 atoms): 1,625 s on 16 vCPUs (AMD EPYC).", "ωB97X-D3(BJ) single points along a path, and a saddle search from its top, in PySCF (28 atoms): 34,460 s on 32 vCPUs (AMD EPYC).", "ωB97X-D3(BJ) saddle search and vibrations, and single points in four functionals, in PySCF (28 atoms): 27,406 s on 32 vCPUs (AMD EPYC).", "ωB97X-D3(BJ) relaxation of a complex, its vibrations, and single points in four functionals, in PySCF, 3 runs (28 atoms): 6,872 to 9,159 s each on 32 vCPUs (AMD EPYC, Intel Xeon).", "CCSD(T) in a triple-zeta basis, and MP2 in that and a quadruple-zeta one, in PySCF, 3 runs (6 to 22 atoms): 1,993 to 9,634 s each on 32 vCPUs (AMD EPYC).", "CCSD(T) in a triple-zeta basis, and MP2 in that and a quadruple-zeta one, in PySCF (16 atoms): 2,051 s on 16 vCPUs (AMD EPYC)."]}